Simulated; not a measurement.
{"formula": "TaNbGe", "space_group": "Pnma", "property": "plasma frequency and Fermi velocity", "method": {"name": "r²SCAN", "program": "The DFT code and BoltzTraP2 26.3.1", "known_error": "In our tests on 28 metals, its plasma frequencies missed the measured ones by 13% in the median and were mostly too high, most of all in the magnets Fe and FeSn, at 1.7 and 2.6 times the measured."}, "notes": ["BoltzTraP2 interpolated the bands from 1170 irreducible k-points. The sums over the Fermi surface are at 300 K, without spin–orbit coupling. The plasma frequency is Drude's, unscreened. All electrons are taken to have one mean free path λ, which isn't calculated. Correlations that make electrons heavier are left out."], "structure": {"cell": {"a": 6.799, "b": 3.543, "c": 8.478}, "sites": [["Ta", "4c", 0.1383, 0.25, 0.0633], ["Nb", "4c", 0.0467, 0.25, 0.6725], ["Ge", "4c", 0.2464, 0.25, 0.3603]], "relaxed_in": "r²SCAN", "starting_structure": "a guess, made by putting other elements into another crystal's structure, and relaxing or resizing it with learned potentials"}, "values": {"plasma_frequency_eV": 3.19, "rms_fermi_velocity_1e5_m_per_s": 4.51, "resistivity_times_mean_free_path_1e-16_ohm_m2": 22.9, "lowest_plasma_frequency_eV": 2.67, "highest_plasma_frequency_eV": 3.53, "resistivity_times_mean_free_path_along_best_axis_1e-16_ohm_m2": 19.2, "resistivity_times_mean_free_path_along_worst_axis_1e-16_ohm_m2": 30.6}, "ground_state": {"method": "r²SCAN", "program": "dft", "energy_above_hull_meV_per_atom": 0, "magnetic_order": "none"}, "notes_on_the_results": {"notes": ["The plasma frequency is 3.53 eV along c, 3.32 along a and 2.67 along b, with a root mean square of 3.19. On their own k-mesh, these sums have 0.33 states per eV and atom at the Fermi level.", "The resistivity times λ is 19.2 × 10⁻¹⁶ Ω m² along c, 21.7 along a and 30.6 along b, with a harmonic mean of 22.9."]}, "run_times": {"this_property": ["r²SCAN single point with band energies, 7 runs (12 atoms, 240 k-points): from 10 s (bands at 75 k-points) to 37 s (bands at 1,170 k-points) on 16 vCPUs, summing to 2.4 min.", "BoltzTraP2, band interpolation and Boltzmann transport, 4 runs (12 atoms, 8 bands): from 3 s (191 irreducible k-points) to 8 s (1,170 irreducible k-points) on 4 vCPUs (AMD EPYC), summing to 20 s.", "Together these used 40 vCPU-minutes."]}}